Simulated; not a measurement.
{"material": "Pmmn Cu₃Ge(001) on Immm CsO(010)", "family": "metals on semiconductors and insulators", "design": {"substrate": "CsO", "film": "Cu3Ge", "fit": 1}, "method": "One abrupt interface between two stoichiometric slabs in vacuum, at 0 K, with the film strained to the substrate. Indices are on the axes of each space group's standard setting. Each crystal was relaxed beforehand in r²SCAN+rVV10 in VASP. The learned potential PET-MAD ranked its faces and endings, and with D3 chose the arrangement, and but for magnetic metals and some other magnets set the film's thinning and inner displacements and each slab's far face, which DFT holds as they are. r²SCAN+rVV10 in our DFT code (PAW, 480 eV, dipole correction) relaxed up to 6 Å on each side of the interface, and the same atoms of each slab alone, for up to three pairs of endings. The values are those of the pair with the highest work of separation less the cost of its two cuts, which is the potential's less what the bare slabs gain in DFT. Band edges are those of the unstrained bulk crystals in HSE06, plus any spin–orbit shift from r²SCAN in VASP, lined up by the atoms' potentials in each slab's middle, and followed to the interface along any field there.", "check_against_measurements": {"summary": "The barriers were compared with published measurements on 249 pairs, whatever face was measured and with a pair's two barriers related by its measured gap, and were 0.45 eV off for electrons and 0.53 for holes (root mean square), with the largest misses on wide gaps. Their differences between two substrates under one metal beat predicting none, though for electrons only narrowly without the gaps of over 5 eV, but those between two metals on one substrate didn't: they were 0.44 eV off against 0.38, though 70% of those measured at 0.2 eV or more had the right sign. The works were compared with those of 62 pairs, mostly from liquid drops on ceramics or glass and then raised by 28% (the median by which the solid metals' calculated surface energies exceed their liquids' measured surface tensions), and were 0.76 J/m² too high on average, most of all on nitrides, SiC and diamond, and their differences were worse than predicting none (1.04 against 0.54 J/m²). The dipole is unchecked. Where two metals' barriers were calculated to differ by 0.65 eV or more, the measured difference was typically a third of that, so a ranking of metals is the calculation's, and may not hold in real contacts. The 25 electron barriers that were calculated at 0.6 eV or less, with 1.5 eV or more for holes, were 0.5 eV too low on average. About a fifth of the library was added after this comparison: most of its magnets, ordered alloys and semimetals, every crystal of over 24 atoms, and those with Pr, Nd or a noble gas. Eleven electron barriers with those metals, seven of them Cr's, were then 0.77 eV off, or 0.43 without Cr on BN, which was 2.2 eV too low. Three more were stopped unfinished.", "properties": {"electron barrier": {"bar": "missed, with an error in a change of substrate of 0.63 eV, against a bar of 0.40 and 1.31 for predicting no change", "least_change_taken_as_resolved": "0.65 eV"}, "hole barrier": {"bar": "missed, with an error in a change of substrate of 0.80 eV, against a bar of 0.40 and 1.71 for predicting no change", "least_change_taken_as_resolved": "0.8 eV"}}, "failed": {"a barrier's change between two metals on one substrate": "an error of 0.44 eV, against a bar of 0.40 and 0.38 for predicting no change", "work of separation": "an error in a change of 1.04 J/m², against a bar of 0.45 and 0.54 for predicting no change"}}, "known_limit": "Against measurements of liquid metals on crystals with a gap, this method's works of separation did worse than predicting no change. They are those of ideal, clean faces, and can be many times the measured ones, above all on diamond, SiC and nitrides. Our DFT code often warns that a k-mesh, which is shifted off Γ, lacks the crystal's symmetry. For 107 bulk crystals with that warning, the HSE06 gaps were within 0.1 eV of VASP's. Its effect on the slabs is untested.", "warnings": ["Nothing tests how far the two crystals would react in time, or whether this interface could be grown. Other faces, endings or oxygen contents can give very different values."], "caution": "Some of these results are doubtful; see the notes after them.", "substrate": {"formula": "CsO", "space_group": "Immm", "lattice_lengths_A": [4.281, 6.384, 7.485], "face": "(010)", "cells_in_the_ending": 1, "outer_planes_before_relaxing": "O, Cs₂ at 0.8 Å, O at 1.5 Å", "on_the_relaxed_bare_face": "each element's outermost atom lies at a depth of 0.0 Å for O and 0.6 Å for Cs", "hse06_gap_eV": 3.23, "r2scan_rvv10_gap_without_spin_orbit_coupling_eV": 2.08, "spin_orbit_coupling_included": true, "bare_ionisation_energy_eV": 3.23, "bare_electron_affinity_eV": 0.0}, "film": {"formula": "Cu3Ge", "space_group": "Pmmn", "lattice_lengths_A": [4.158, 5.218, 4.519], "face": "(001)", "cells_in_the_ending": 1, "outer_planes_before_relaxing": "CuGe, Cu₂ at 0.8 Å, Cu₂ at 2.3 Å, CuGe at 3.0 Å", "on_the_relaxed_bare_face": "each element's outermost atom lies at a depth of 0.0 Å for Ge and 0.1 Å for Cu", "note": "The lattice lengths are the unstrained crystal's, and the bare levels the strained film's.", "bare_work_function_eV": 4.76}, "fit": "3 cells of Cu₃Ge(001) on 2 of CsO(010), with [100] along [100], in 64.1 Å² and 120 atoms; the film is strained by +3.0% and −4.4% in the plane and +1.0% along its normal", "values": {"electron_barrier_eV": 2.49, "hole_barrier_eV": 0.73, "work_of_separation_J_per_m2": 0.87, "shortest_distance_across_A": 1.79, "interface_dipole_eV": 2.27}, "standard_errors": {"electron_barrier_eV": 0.2, "hole_barrier_eV": 0.2, "interface_dipole_eV": 0.2}, "definitions": {"electron_barrier_eV": "The substrate's conduction edge less the Fermi level.", "hole_barrier_eV": "The Fermi level less the substrate's valence edge.", "work_of_separation_J_per_m2": "The energy to part the interface into two relaxed slabs, with the film still strained.", "shortest_distance_across_A": "The shortest distance between an atom of the substrate and one of the film.", "interface_dipole_eV": "How far joining raises the film's levels against the substrate's, from where a common vacuum level puts them.", "standard_errors": "Rough allowances for tied endings, a field in a slab, charge in r²SCAN's bands or a semimetal's gap on the k-mesh. They aren't statistical, and leave out the method's own error."}, "search": ["the learned potential PET-MAD, with D3's dispersion, relaxed 32 placings of 2 pairs of endings, and has a work of separation of 0.99 J/m² for this one", "CsO ends, before relaxing and in one cell of its face, in O, Cs₂ at 0.8 Å, O at 1.5 Å", "Cu₃Ge ends, before relaxing and in one cell of its face, in CuGe, Cu₂ at 0.8 Å, Cu₂ at 2.3 Å, CuGe at 3.0 Å"], "other_endings": ["in the same DFT with Cu₃Ge ending in Cu₂, CuGe at 0.8 Å, CuGe at 2.3 Å, which ranks 0.15 J/m² behind: electron barrier 2.48 eV, hole barrier 0.74 eV, dipole +2.02 eV and work of separation 0.84 J/m², with a bare work function of 4.50 eV for Cu₃Ge and Cu–O nearest across (its joined cell's furthest atom, of O, moved 1.51 Å; less sure, for charge in r²SCAN's own bands, a rearranged joined cell and the start of a reaction or of mixing)"], "bonding": "shortest distance across 1.79 Å (Ge–O, the film's atom first); contacts within 1.17 times their covalent radii and 0.7 Å of both atoms' shortest: Ge–O 1.6 per nm² at 1.79 Å, Cu–O 3.1 per nm² at 1.94–2.05 Å, Cu–Cs 12.5 per nm² at 3.65–4.32 Å, Ge–Cs 3.1 per nm² at 3.76–3.78 Å", "structure": {"cell_A": [[4.281, 0.0, 0.0], [0.0, 14.969, 0.0], [0.0, 0.0, 44.8]], "symbols": "O Cs Cs O O Cs Cs O O Cs Cs O O Cs Cs O O Cs Cs O O Cs Cs O O Cs Cs O O Cs Cs O O Cs Cs O O Cs Cs O O Cs Cs O O Cs Cs O Cu Ge Cu Cu Cu Cu Ge Cu Cu Ge Cu Cu Cu Cu Ge Cu Cu Ge Cu Cu Cu Cu Ge Cu Cu Ge Cu Cu Cu Cu Ge Cu Cu Ge Cu Cu Cu Cu Ge Cu Cu Ge Cu Cu Cu Cu Ge Cu Cu Ge Cu Cu Cu Cu Ge Cu Cu Ge Cu Cu Cu Cu Ge Cu Cu Ge Cu Cu Cu Cu Ge Cu", "substrate_atoms": 48, "positions_from_the_learned_potential_A": [[4.28, 7.49, 6.61], [2.14, 1.79, 7.15], [2.14, 5.7, 7.15], [4.28, 7.48, 8.11], [2.14, 3.74, 9.64], [4.28, 5.59, 10.42], [0.0, 1.9, 10.42], [2.14, 3.74, 11.15], [0.0, 0.0, 12.84], [2.14, 1.86, 13.59], [2.14, 5.62, 13.59], [0.0, 0.0, 14.34], [2.14, 3.74, 16.03], [0.0, 5.6, 16.78], [0.0, 1.88, 16.78], [2.14, 3.74, 17.54], [4.28, 14.83, 19.21], [2.14, 1.87, 19.98], [2.14, 5.68, 19.99], [0.0, 14.9, 20.69], [2.06, 3.78, 22.01], [4.23, 5.34, 23.16], [0.06, 1.93, 23.17], [2.23, 3.19, 24.95], [4.28, 0.01, 6.61], [2.14, 9.28, 7.15], [2.14, 13.18, 7.15], [4.28, 14.96, 8.11], [2.14, 11.23, 9.64], [4.28, 13.07, 10.42], [0.0, 9.38, 10.42], [2.14, 11.23, 11.15], [0.0, 7.48, 12.84], [2.14, 9.35, 13.59], [2.14, 13.11, 13.59], [0.0, 7.48, 14.34], [2.14, 11.23, 16.03], [0.0, 13.09, 16.78], [0.0, 9.36, 16.78], [2.14, 11.23, 17.54], [0.01, 7.64, 19.19], [2.15, 9.4, 20.02], [2.14, 13.12, 20.08], [0.01, 7.63, 20.67], [2.17, 11.34, 22.64], [0.03, 13.07, 23.37], [0.04, 9.26, 23.29], [2.19, 10.99, 24.08], [0.04, 4.31, 38.1], [0.04, 6.81, 38.19], [2.18, 5.58, 37.46], [2.18, 3.06, 37.46], [0.03, 5.58, 35.93], [0.03, 3.06, 35.93], [2.17, 4.32, 35.22], [2.17, 6.81, 35.2], [0.04, 4.31, 33.72], [0.04, 6.81, 33.66], [2.17, 5.57, 32.95], [2.18, 3.06, 32.95], [0.03, 5.56, 31.47], [0.03, 3.07, 31.47], [2.18, 4.31, 30.75], [2.17, 6.82, 30.74], [0.03, 4.32, 29.24], [0.04, 6.81, 29.19], [2.18, 5.56, 28.56], [2.17, 3.08, 28.42], [0.03, 5.55, 26.95], [0.03, 3.06, 27.06], [2.16, 4.44, 26.24], [2.17, 6.84, 26.29], [0.04, 14.29, 38.1], [0.04, 1.82, 38.19], [2.18, 0.59, 37.46], [2.18, 13.04, 37.46], [0.03, 0.59, 35.93], [0.03, 13.04, 35.93], [2.17, 14.3, 35.22], [2.17, 1.82, 35.2], [0.04, 14.29, 33.72], [0.04, 1.82, 33.66], [2.17, 0.58, 32.95], [2.18, 13.04, 32.95], [0.03, 0.57, 31.47], [0.03, 13.05, 31.47], [2.18, 14.29, 30.73], [2.18, 1.81, 30.68], [0.03, 14.27, 29.21], [0.04, 1.8, 29.2], [2.18, 0.56, 28.43], [2.17, 13.03, 28.38], [0.04, 0.52, 26.95], [0.03, 13.02, 26.94], [2.18, 14.28, 26.21], [2.17, 1.72, 26.2], [0.04, 9.3, 38.1], [0.04, 11.8, 38.19], [2.18, 10.57, 37.46], [2.18, 8.05, 37.46], [0.03, 10.57, 35.93], [0.03, 8.05, 35.93], [2.17, 9.31, 35.22], [2.17, 11.8, 35.2], [0.04, 9.3, 33.72], [0.04, 11.8, 33.66], [2.17, 10.56, 32.95], [2.18, 8.05, 32.95], [0.03, 10.55, 31.47], [0.03, 8.06, 31.47], [2.18, 9.32, 30.75], [2.17, 11.81, 30.67], [0.03, 9.31, 29.21], [0.03, 11.79, 29.2], [2.17, 10.57, 28.42], [2.17, 8.07, 28.54], [0.03, 10.54, 26.94], [0.03, 8.05, 26.94], [2.17, 9.27, 26.33], [2.17, 11.78, 25.98]], "relaxed_positions_A": [[4.28, 7.49, 6.61], [2.14, 1.79, 7.15], [2.14, 5.7, 7.15], [4.28, 7.48, 8.11], [2.14, 3.74, 9.64], [4.28, 5.59, 10.42], [0.0, 1.9, 10.42], [2.14, 3.74, 11.15], [0.0, 0.0, 12.84], [2.14, 1.86, 13.59], [2.14, 5.62, 13.59], [0.0, 0.0, 14.34], [2.14, 3.74, 16.03], [0.0, 5.6, 16.78], [0.0, 1.88, 16.78], [2.14, 3.74, 17.54], [4.31, 14.85, 19.25], [2.17, 1.88, 19.95], [2.12, 5.67, 19.91], [0.03, 14.92, 20.72], [2.06, 3.85, 21.97], [4.18, 5.44, 23.07], [0.08, 1.98, 23.11], [2.25, 3.15, 24.88], [4.28, 0.01, 6.61], [2.14, 9.28, 7.15], [2.14, 13.18, 7.15], [4.28, 14.96, 8.11], [2.14, 11.23, 9.64], [4.28, 13.07, 10.42], [0.0, 9.38, 10.42], [2.14, 11.23, 11.15], [0.0, 7.48, 12.84], [2.14, 9.35, 13.59], [2.14, 13.11, 13.59], [0.0, 7.48, 14.34], [2.14, 11.23, 16.03], [0.0, 13.09, 16.78], [0.0, 9.36, 16.78], [2.14, 11.23, 17.54], [-0.01, 7.65, 19.23], [2.14, 9.4, 20.01], [2.16, 13.11, 20.06], [-0.01, 7.61, 20.71], [2.15, 11.41, 22.65], [0.02, 13.16, 23.32], [0.05, 9.32, 23.24], [2.23, 11.05, 24.08], [0.03, 4.31, 38.16], [0.03, 6.81, 38.25], [2.17, 5.57, 37.52], [2.17, 3.06, 37.52], [0.03, 5.58, 35.99], [0.03, 3.06, 35.99], [2.17, 4.32, 35.28], [2.17, 6.81, 35.26], [0.03, 4.31, 33.78], [0.03, 6.81, 33.72], [2.17, 5.57, 33.01], [2.17, 3.06, 33.01], [0.03, 5.56, 31.53], [0.03, 3.07, 31.53], [2.17, 4.31, 30.79], [2.17, 6.82, 30.79], [0.03, 4.3, 29.28], [0.03, 6.78, 29.17], [2.17, 5.55, 28.57], [2.18, 3.06, 28.4], [0.01, 5.49, 26.96], [0.04, 3.04, 27.07], [2.14, 4.37, 26.19], [2.16, 6.79, 26.34], [0.03, 14.29, 38.16], [0.03, 1.82, 38.25], [2.17, 0.58, 37.52], [2.17, 13.04, 37.52], [0.03, 0.59, 35.99], [0.03, 13.03, 35.99], [2.17, 14.29, 35.28], [2.17, 1.82, 35.26], [0.03, 14.29, 33.78], [0.03, 1.82, 33.72], [2.17, 0.58, 33.01], [2.17, 13.04, 33.01], [0.03, 0.57, 31.53], [0.03, 13.05, 31.53], [2.17, 14.29, 30.76], [2.17, 1.81, 30.72], [0.03, 14.26, 29.23], [0.03, 1.79, 29.22], [2.18, 0.56, 28.43], [2.17, 13.03, 28.38], [0.04, 0.5, 26.97], [0.03, 13.01, 26.96], [2.17, 14.28, 26.22], [2.19, 1.71, 26.18], [0.03, 9.3, 38.16], [0.03, 11.8, 38.25], [2.17, 10.56, 37.52], [2.17, 8.05, 37.52], [0.03, 10.57, 35.99], [0.03, 8.04, 35.99], [2.17, 9.31, 35.28], [2.17, 11.8, 35.26], [0.03, 9.3, 33.78], [0.03, 11.8, 33.72], [2.17, 10.56, 33.01], [2.17, 8.05, 33.01], [0.03, 10.55, 31.53], [0.03, 8.06, 31.53], [2.17, 9.32, 30.79], [2.17, 11.8, 30.71], [0.03, 9.3, 29.23], [0.03, 11.78, 29.2], [2.17, 10.57, 28.37], [2.17, 8.07, 28.54], [0.02, 10.5, 26.92], [0.03, 8.03, 26.95], [2.17, 9.23, 26.27], [2.15, 11.79, 25.99]], "largest_force_eV_per_A": 0.077}, "notes_on_the_results": {"warnings": ["The Fermi level has reached r²SCAN's own valence band, whose carriers hold it back, so the barriers are less sure. The edges are read just behind the relaxed atoms.", "The crystals have begun to react or mix, and the values include that. These atoms have lost at least half of their shortest bonds to their own crystal, and are bonded to the other: 1 O of CsO (from O to Ge)."]}, "run_times": ["structure search with the learned potential PET-MAD and D3 (120 atoms): 267 s on 16 vCPUs (AMD EPYC).", "r²SCAN+rVV10 potentials and edges of a bulk crystal in our DFT code (4 atoms): 12 s on 16 vCPUs (AMD EPYC).", "HSE06 band edges of a bulk crystal in our DFT code (4 atoms): 8 s on 16 vCPUs (AMD EPYC).", "r²SCAN+rVV10 relaxation of a slab in our DFT code, 5 runs (48 to 120 atoms): 36 to 1,156 s each on 16 vCPUs (AMD EPYC, Intel Xeon).", "r²SCAN+rVV10 single point of a slab in our DFT code, 5 runs (48 to 120 atoms): 42 to 449 s each on 16 vCPUs (AMD EPYC, Intel Xeon)."]}